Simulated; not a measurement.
{"formula": "La2RhIn", "space_group": "Pnma", "property": "orbital make-up of the electronic states", "method": {"name": "r²SCAN, with Löwdin's projections of the states", "program": "our DFT code", "known_error": "In our tests on 61 crystals, our DFT code and VASP agreed within 0.05 eV on a centre and 1 point on a share nine times in ten, but another choice of orbitals often changes a share by 10 to 60% of itself, and typically moves a centre by 0.1 eV, or by 0.3 for an early metal's d and 0.7 for a metal's p."}, "notes": ["Our DFT code projects the states on free atoms' orbitals, made orthogonal by Löwdin's method, and our own script averages over energy, so counts and shares are approximate.", "A shell's centre is the mean energy of the middle 80% of its filled states, over all its element's atoms, and its marks are the means around their 10% and 90% points. Its count includes its share of the bonds, so a formally empty shell has one too.", "Energies are from the Fermi level, and states are counted down to −12 eV, or −17 for La 5d, In 5s and In 5p. A shell may have gaps between its marks, so its centre is a mean and needn't be a level. Weight in a distant band can pull a mark far out, and the centre too.", "Densities of states are of both spins, and are converged to about 5%, except beside narrow peaks and in dips. Those at the Fermi level are averaged over about 0.1 eV, so beside a steep edge they take in its tail.", "The rest of the states lies in shells that aren't named, such as most elements' outer s, or in no orbital, as between the atoms. Most metals' empty p shells aren't projected on, so their neighbours' counts and shares take in part of that weight.", "The d shell of La is wide enough to take in part of the neighbours' states, so its weight in the filled states and at the Fermi level can be too high.", "The f shell of La is empty in the free atom, so its count is mixed in from other states, and its weight in the filled states and at the Fermi level depends much on the projection.", "These states are calculated without spin–orbit coupling, which would split In 5p."], "structure": {"cell": {"a": 7.7, "b": 7.647, "c": 7.739}, "sites": [["La", "8d", 0.1721, -0.0017, 0.1762], ["Rh", "4c", 0.13, 0.25, 0.867], ["In", "4c", 0.4962, 0.25, 0.9926]], "relaxed_in": "r²SCAN", "starting_structure": "a guess, made by putting other elements into another crystal's structure, and relaxing or resizing it with learned potentials"}, "values": {"filled_shells": {"La 5d": {"electrons_per_atom": 2.1, "centre_eV": -1.9, "lower_mark_eV": -4.3, "upper_mark_eV": -0.2}, "La 4f": {"electrons_per_atom": 0.2, "centre_eV": -1.75, "lower_mark_eV": -3.1, "upper_mark_eV": -0.2}, "Rh 4d": {"electrons_per_atom": 8.3, "centre_eV": -2.57, "lower_mark_eV": -3.1, "upper_mark_eV": -1.7}, "In 5s": {"electrons_per_atom": 1.2, "centre_eV": -5.51, "lower_mark_eV": -6.3, "upper_mark_eV": -2.6}, "In 5p": {"electrons_per_atom": 2.0, "centre_eV": -1.68, "lower_mark_eV": -3.2, "upper_mark_eV": -0.3}}, "states_at_the_fermi_level_per_eV_per_atom": 0.84, "mean_states_per_eV_per_atom_in_ranges_from_the_fermi_level": {"−1.5 to 0 eV": 0.63, "−0.3 to 0 eV": 0.8, "0 to 0.3 eV": 0.87, "0 to 1.5 eV": 0.86}, "shares_at_the_fermi_level_percent": {"La 5d": 56, "In 5p": 18, "Rh 4d": 7, "La 4f": 6, "In 5s": 1, "the rest": 12}, "states_at_the_fermi_level_per_eV_per_atom_of_its_element": {"La 5d": 0.95, "La 4f": 0.1, "Rh 4d": 0.25, "In 5s": 0.027, "In 5p": 0.6}}, "ground_state": {"method": "r²SCAN", "program": "our DFT code", "energy_above_hull_meV_per_atom": 5, "magnetic_order": "none"}, "notes_on_the_results": {"notes": ["Within 1.5 eV of the Fermi level the density of states, per eV and atom and averaged over about 0.1 eV, is highest (1.11) at the upper end of that range. Within 1.5 eV of the Fermi level it is lowest (0.26) at the lower end of that range."]}, "run_times": {"this_property": ["Our DFT code, r²SCAN single point with density of states (16 atoms, 5×5×5 k-mesh, 9×9×9 k-mesh for the density of states): 46 s on 16 vCPUs (AMD EPYC)."]}}